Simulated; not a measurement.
{"material": "I4/mcm TiSb₂(101) on P-4m2 HgCdTe₂(100) [zincblende (110)]", "family": "metals on semiconductors and insulators", "design": {"substrate": "HgCdTe2", "film": "TiSb2", "fit": 1}, "method": "One abrupt interface between two stoichiometric slabs in vacuum, at 0 K, with the film strained to the substrate. Indices are on the axes of each space group's standard setting. Each crystal was relaxed beforehand in r²SCAN+rVV10 in VASP. The learned potential PET-MAD ranked its faces and endings, and with D3 chose the arrangement, and but for magnetic metals and some other magnets set the film's thinning and inner displacements and each slab's far face, which DFT holds as they are. r²SCAN+rVV10 in our DFT code (PAW, 480 eV, dipole correction) relaxed up to 6 Å on each side of the interface, and the same atoms of each slab alone, for up to three pairs of endings. The values are those of the pair with the highest work of separation less the cost of its two cuts, which is the potential's less what the bare slabs gain in DFT. Band edges are those of the unstrained bulk crystals in HSE06, plus any spin–orbit shift from r²SCAN in VASP, lined up by the atoms' potentials in each slab's middle, and followed to the interface along any field there.", "check_against_measurements": {"summary": "The barriers were compared with published measurements on 249 pairs, whatever face was measured and with a pair's two barriers related by its measured gap, and were 0.45 eV off for electrons and 0.53 for holes (root mean square), with the largest misses on wide gaps. Their differences between two substrates under one metal beat predicting none, though for electrons only narrowly without the gaps of over 5 eV, but those between two metals on one substrate didn't: they were 0.44 eV off against 0.38, though 70% of those measured at 0.2 eV or more had the right sign. The works were compared with those of 62 pairs, mostly from liquid drops on ceramics or glass and then raised by 28% (the median by which the solid metals' calculated surface energies exceed their liquids' measured surface tensions), and were 0.76 J/m² too high on average, most of all on nitrides, SiC and diamond, and their differences were worse than predicting none (1.04 against 0.54 J/m²). The dipole is unchecked. Where two metals' barriers were calculated to differ by 0.65 eV or more, the measured difference was typically a third of that, so a ranking of metals is the calculation's, and may not hold in real contacts. The 25 electron barriers that were calculated at 0.6 eV or less, with 1.5 eV or more for holes, were 0.5 eV too low on average. About a fifth of the library was added after this comparison: most of its magnets, ordered alloys and semimetals, every crystal of over 24 atoms, and those with Pr, Nd or a noble gas. Eleven electron barriers with those metals, seven of them Cr's, were then 0.77 eV off, or 0.43 without Cr on BN, which was 2.2 eV too low. Three more were stopped unfinished.", "properties": {"electron barrier": {"bar": "missed, with an error in a change of substrate of 0.63 eV, against a bar of 0.40 and 1.31 for predicting no change", "least_change_taken_as_resolved": "0.65 eV"}, "hole barrier": {"bar": "missed, with an error in a change of substrate of 0.80 eV, against a bar of 0.40 and 1.71 for predicting no change", "least_change_taken_as_resolved": "0.8 eV"}}, "failed": {"a barrier's change between two metals on one substrate": "an error of 0.44 eV, against a bar of 0.40 and 0.38 for predicting no change", "work of separation": "an error in a change of 1.04 J/m², against a bar of 0.45 and 0.54 for predicting no change"}}, "known_limit": "Against measurements of liquid metals on crystals with a gap, this method's works of separation did worse than predicting no change. They are those of ideal, clean faces, and can be many times the measured ones, above all on diamond, SiC and nitrides.", "warnings": ["Spin–orbit coupling may close or invert HgCdTe₂'s gap, which these edges don't allow for, so they may be out by a few tenths of an eV.", "Under this face, HgCdTe₂'s ordered cell has planes with unlike shares of Hg and Cd, where a random alloy's are alike. So its bare levels and the values belong to this ordering and ending, and needn't be the alloy's.", "HgCdTe₂ is a small ordered cell, which stands for a crystal whose mixed atoms are usually disordered. Its gap and band edges may differ from a random one's by a few tenths of an eV.", "Nothing tests how far the two crystals would react in time, or whether this interface could be grown. Other faces, endings or oxygen contents can give very different values."], "caution": "Some of these results are doubtful; see the notes after them.", "substrate": {"formula": "HgCdTe2", "space_group": "P-4m2", "lattice_lengths_A": [4.609, 4.609, 6.555], "face": "(100)", "cells_in_the_ending": 1, "outer_planes_before_relaxing": "HgTe, CdTe at 2.3 Å", "on_the_relaxed_bare_face": "each element's outermost atom lies at a depth of 0.0 Å for Te, 0.8 Å for Hg and 2.4 Å for Cd", "hse06_gap_eV": 0.43, "r2scan_rvv10_gap_without_spin_orbit_coupling_eV": 0.29, "spin_orbit_coupling_included": true, "bare_ionisation_energy_eV": 5.2, "bare_electron_affinity_eV": 4.77}, "film": {"formula": "TiSb2", "space_group": "I4/mcm", "lattice_lengths_A": [6.677, 6.677, 5.785], "face": "(101)", "cells_in_the_ending": 1, "outer_planes_before_relaxing": "Sb, Ti at 0.4 Å, Sb at 0.9 Å, Sb at 2.2 Å", "on_the_relaxed_bare_face": "each element's outermost atom lies at a depth of 0.0 Å for Sb and 0.5 Å for Ti", "note": "The lattice lengths are the unstrained crystal's, and the bare levels the strained film's.", "bare_work_function_eV": 4.29}, "fit": "2 cells of TiSb₂(101) on 2 of HgCdTe₂(100), with [010] along [001], in 60.4 Å² and 76 atoms; the film is strained by +4.3% and −1.8% in the plane and −1.0% along its normal", "values": {"electron_barrier_eV": -0.26, "hole_barrier_eV": 0.7, "work_of_separation_J_per_m2": 0.78, "shortest_distance_across_A": 2.75, "interface_dipole_eV": -0.22}, "standard_errors": {"electron_barrier_eV": 0.26, "hole_barrier_eV": 0.26, "interface_dipole_eV": 0.26}, "definitions": {"electron_barrier_eV": "The substrate's conduction edge less the Fermi level.", "hole_barrier_eV": "The Fermi level less the substrate's valence edge.", "work_of_separation_J_per_m2": "The energy to part the interface into two relaxed slabs, with the film still strained.", "shortest_distance_across_A": "The shortest distance between an atom of the substrate and one of the film.", "interface_dipole_eV": "How far joining raises the film's levels against the substrate's, from where a common vacuum level puts them.", "standard_errors": "Rough allowances for tied endings, a field in a slab, charge in r²SCAN's bands or a semimetal's gap on the k-mesh. They aren't statistical, and leave out the method's own error."}, "search": ["the learned potential PET-MAD, with D3's dispersion, relaxed 32 placings of 2 pairs of endings, and has a work of separation of 0.95 J/m² for this one", "HgCdTe₂ ends, before relaxing and in one cell of its face, in HgTe, CdTe at 2.3 Å", "TiSb₂ ends, before relaxing and in one cell of its face, in Sb, Ti at 0.4 Å, Sb at 0.9 Å, Sb at 2.2 Å", "HgCdTe₂'s indices are on its ordered cell's axes, and its (100) is the (110) face of its parent zincblende"], "other_endings": ["in the same DFT with HgCdTe₂ ending in CdTe, HgTe at 2.3 Å, which ranks 0.11 J/m² behind: electron barrier −0.40 eV, hole barrier 0.83 eV, dipole +0.02 eV and work of separation 0.67 J/m², with a bare ionisation energy of 5.10 eV for HgCdTe₂ and Sb–Cd nearest across (its joined cell's furthest atom, of Te, moved 0.54 Å; less sure, for charge in r²SCAN's own bands and a negative barrier)"], "bonding": "shortest distance across 2.75 Å (Sb–Hg, the film's atom first); contacts within 1.17 times their covalent radii and 0.7 Å of both atoms' shortest: Sb–Hg 3.3 per nm² at 2.75–3.09 Å, Ti–Hg 3.3 per nm² at 2.78–3.17 Å, Ti–Te 3.3 per nm² at 2.81–2.86 Å, Sb–Te 1.7 per nm² at 2.95 Å", "structure": {"cell_A": [[0.0, 6.555, 0.0], [-9.218, 0.0, 0.0], [0.0, 0.0, 48.0]], "symbols": "Cd Te Hg Te Cd Te Hg Te Cd Te Hg Te Cd Te Hg Te Cd Te Hg Te Cd Te Hg Te Cd Te Hg Te Cd Te Hg Te Cd Te Hg Te Cd Te Hg Te Sb Ti Sb Sb Ti Sb Sb Ti Sb Sb Ti Sb Sb Ti Sb Sb Ti Sb Sb Ti Sb Sb Ti Sb Sb Ti Sb Sb Ti Sb Sb Ti Sb Sb Ti Sb", "substrate_atoms": 40, "positions_from_the_learned_potential_A": [[-2.3, 2.85, 7.56], [-4.61, 1.51, 6.74], [-4.61, 0.12, 9.17], [-2.3, 4.98, 9.34], [-2.3, 3.28, 11.59], [-4.61, 1.65, 11.59], [-4.61, 0.0, 13.89], [-2.3, 4.91, 13.89], [-2.3, 3.28, 16.2], [-4.61, 1.65, 16.2], [-4.61, 0.0, 18.5], [-2.3, 4.91, 18.5], [-2.3, 3.28, 20.81], [-4.61, 1.65, 20.81], [-4.61, 0.0, 23.11], [-2.3, 4.91, 23.11], [-2.36, 3.28, 25.37], [-4.67, 1.7, 25.45], [-4.25, 0.29, 27.79], [-2.01, 5.15, 27.48], [-6.91, 2.85, 7.56], [-9.21, 1.51, 6.74], [-9.22, 0.12, 9.17], [-6.91, 4.98, 9.34], [-6.91, 3.28, 11.59], [0.0, 1.65, 11.59], [0.0, 0.0, 13.89], [-6.91, 4.91, 13.89], [-6.91, 3.28, 16.2], [0.0, 1.65, 16.2], [0.0, 0.0, 18.5], [-6.91, 4.91, 18.5], [-6.91, 3.28, 20.81], [0.0, 1.65, 20.81], [0.0, 0.0, 23.11], [-6.91, 4.91, 23.11], [-6.96, 3.37, 25.47], [-0.03, 1.7, 25.32], [-9.08, 0.68, 27.94], [-7.52, 3.92, 28.25], [-5.91, 0.64, 41.26], [-3.85, 5.09, 40.79], [-6.62, 3.93, 40.67], [-8.43, 5.94, 39.36], [-2.0, 5.03, 38.71], [-4.77, 6.05, 38.31], [-6.33, 4.05, 37.01], [-9.14, 5.03, 36.62], [-7.34, 0.77, 36.18], [-4.34, 6.03, 34.85], [-7.13, 5.06, 34.44], [-0.76, 6.05, 34.02], [-6.88, 0.77, 32.69], [-5.12, 5.01, 32.24], [-7.92, 4.04, 31.89], [-0.38, 6.05, 30.68], [-3.09, 5.01, 30.01], [-6.09, 6.04, 29.69], [-1.3, 3.92, 41.26], [-8.46, 1.81, 40.79], [-2.01, 0.65, 40.67], [-3.82, 2.66, 39.36], [-6.61, 1.75, 38.71], [-0.16, 2.77, 38.31], [-1.72, 0.77, 37.01], [-4.53, 1.76, 36.62], [-2.73, 4.05, 36.18], [-8.95, 2.75, 34.85], [-2.55, 1.77, 34.42], [-5.35, 2.77, 34.03], [-2.33, 4.04, 32.67], [-0.49, 1.76, 32.35], [-3.3, 0.85, 31.71], [-4.95, 2.82, 30.38], [-7.78, 1.82, 30.14], [-1.55, 2.57, 29.86]], "relaxed_positions_A": [[-2.3, 2.85, 7.56], [-4.61, 1.51, 6.74], [-4.61, 0.12, 9.17], [-2.3, 4.98, 9.34], [-2.3, 3.28, 11.59], [-4.61, 1.65, 11.59], [-4.61, 0.0, 13.89], [-2.3, 4.91, 13.89], [-2.3, 3.28, 16.2], [-4.61, 1.65, 16.2], [-4.61, 0.0, 18.5], [-2.3, 4.91, 18.5], [-2.3, 3.28, 20.81], [-4.61, 1.65, 20.81], [-4.61, 0.0, 23.11], [-2.3, 4.91, 23.11], [-2.41, 3.27, 25.4], [-4.73, 1.7, 25.42], [-4.34, 0.16, 27.67], [-2.03, 5.19, 27.43], [-6.91, 2.85, 7.56], [-9.21, 1.51, 6.74], [-9.22, 0.12, 9.17], [-6.91, 4.98, 9.34], [-6.91, 3.28, 11.59], [0.0, 1.65, 11.59], [0.0, 0.0, 13.89], [-6.91, 4.91, 13.89], [-6.91, 3.28, 16.2], [0.0, 1.65, 16.2], [0.0, 0.0, 18.5], [-6.91, 4.91, 18.5], [-6.91, 3.28, 20.81], [0.0, 1.65, 20.81], [0.0, 0.0, 23.11], [-6.91, 4.91, 23.11], [-7.02, 3.38, 25.5], [-0.07, 1.71, 25.3], [-9.03, 0.7, 27.95], [-7.54, 3.92, 28.28], [-5.84, 0.63, 41.29], [-3.79, 5.08, 40.82], [-6.56, 3.92, 40.71], [-8.36, 5.93, 39.39], [-1.93, 5.02, 38.74], [-4.7, 6.04, 38.34], [-6.26, 4.04, 37.04], [-9.07, 5.02, 36.66], [-7.28, 0.76, 36.21], [-4.27, 6.02, 34.88], [-7.09, 5.05, 34.47], [-0.71, 6.04, 34.07], [-6.86, 0.77, 32.72], [-5.1, 5.04, 32.3], [-7.87, 4.04, 31.91], [-0.39, 6.01, 30.73], [-3.08, 5.02, 30.04], [-6.06, 6.04, 29.71], [-1.24, 3.91, 41.29], [-8.4, 1.8, 40.82], [-1.95, 0.64, 40.71], [-3.75, 2.65, 39.39], [-6.54, 1.75, 38.74], [-0.09, 2.76, 38.34], [-1.65, 0.76, 37.04], [-4.46, 1.75, 36.66], [-2.67, 4.04, 36.21], [-8.88, 2.74, 34.88], [-2.5, 1.77, 34.45], [-5.3, 2.76, 34.06], [-2.3, 4.05, 32.7], [-0.47, 1.76, 32.38], [-3.25, 0.84, 31.72], [-4.89, 2.86, 30.41], [-7.74, 1.78, 30.17], [-1.53, 2.61, 29.9]], "largest_force_eV_per_A": 0.027}, "notes_on_the_results": {"warnings": ["The Fermi level has reached r²SCAN's own conduction band, whose carriers hold it back, so the barriers are less sure. The edges are read just behind the relaxed atoms.", "A negative barrier's size isn't reliable, since the edges were corrected after the charge had settled, and the k-mesh misses the band's extremum. It means that there is little or no barrier, and that the other is about the gap.", "The joined cell has rearranged, moving an atom of Te in HgCdTe₂ by 1.3 Å, and another search could end elsewhere."]}, "run_times": ["structure search with the learned potential PET-MAD and D3 (76 atoms): 143 s on 16 vCPUs (AMD EPYC).", "r²SCAN+rVV10 potentials and edges of a bulk crystal in our DFT code (4 atoms): 4 s on 16 vCPUs (AMD EPYC).", "HSE06 band edges of a bulk crystal in our DFT code (4 atoms): 8 s on 16 vCPUs (AMD EPYC).", "r²SCAN+rVV10 relaxation of a slab in our DFT code, 5 runs (36 to 76 atoms): 98 to 460 s each on 16 vCPUs (Intel Xeon).", "r²SCAN+rVV10 single point of a slab in our DFT code, 5 runs (36 to 76 atoms): 53 to 387 s each on 16 vCPUs (AMD EPYC, Intel Xeon)."]}